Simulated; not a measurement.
{"title": "Diffusion of Cl through hexagonal VN, as an interstitial", "series": ["Cl in conducting nitrides, between the sites", "Light impurities in hexagonal VN, between the sites"], "method": "Plane-wave PAW DFT in VASP 6.6.1, in a neutral periodic cell of the ideal crystal, of fixed size, with no spin–orbit coupling. The supercells have no spin, though PBEsol tested the guest's main structures for a moment. The learned potentials PET-OMat-S 1.0 and PET-MAD-S 1.6 proposed structures and shaped the optimiser's steps, and give none of the values. r²SCAN relaxed them with quicker settings: a coarse 2×2×2 k-mesh, a smearing of 0.2 eV, a cutoff of 400 eV, and softer PAW datasets, some with fewer semicore shells. Those also gave the guest's force constants, by central differences with the host held still. Its final energies are single points at 500 eV, with the recommended or harder datasets, on a 6×5×5 mesh in the coarse mesh's density (Harris's energy), extrapolated from a smearing of 0.1 eV to none. For those each structure was given any symmetry that it had within 0.1 Å, and stretched to those datasets' lattice, which was relaxed at 800 eV. r²SCAN+rVV10, PBEsol and RPBE gave single points at those structures on the coarse mesh, stretched to each one's own lattice (for r²SCAN+rVV10 only to first order, by the pressure), and take r²SCAN's correction for the mesh and its force constants. Each relaxed its own gases and elements.", "search": "Between them the potentials found 32 forms and tried 244 paths. r²SCAN's runs on those that could matter numbered 57 for single points, 1 for relaxations and 7 for searches for saddles. Each new saddle that converged was followed down to its ends. Twenty random cases were searched again, harder and from another seed but with the same potentials. They gave no path that was over 0.02 eV (1%) lower. The guest may push out a host atom that stays near, but the crystal has no other defect. In a real film, grain boundaries are often much faster than the lattice.", "definitions": "A migration barrier is the highest saddle of the lowest path found on which the guest can travel without end in those directions, over its lowest form. Directions are on the conventional cell's three axes. The diffusivity is a lone interstitial's, from harmonic transition-state theory for each hop found, summed over the crystal's network of them. It counts only the guest's own vibrations, and leaves out the host's, tunnelling, recrossing, expansion, melting and changes of phase. The theory fails where a barrier is under a few kT, and an error of 0.1 eV is 0.75 decades at 400 °C. The activation energy and D₀ are those of the tangent to ln D against 1/kT. The permeability is the interstitials' steady flux times a film's thickness, with 1 bar of each named gas on one side and no guest on the other. It assumes a dilute solution, surfaces in equilibrium with the gases, and that no compound of the guest forms, so under a reactive gas it's only a coefficient, to be scaled down to the guest's real activity. A relaxation volume is the defect's swelling of the crystal at a fixed shape: the rise in the cell's pressure times its volume, over the bulk modulus for an even scaling of the perfect crystal. A free crystal's can differ much where the crystal is anisotropic or its atoms shift under pressure, and a small one even in sign. The strain energy is roughly what the even swelling would release, and hasn't been taken off.", "known_errors": "We found no sound measurement for this sort of guest and host, so these values are unchecked. In tests, a still finer mesh moved barriers by up to 0.04 eV (3%) in eight cases, harder datasets at 600 eV by up to 0.01 eV (1%) in six, and a self-consistent density by as much in five. The fine mesh's own correction can be 0.2 eV (about 10%), so the path that the coarse one chose may not be quite the lowest. The cell's size wasn't tested. Relaxation volumes come from the coarse mesh, and were up to 12% off for five interstitials, and probably about 20% for copper's vacancy, though one doubtful test gave 50%. A hop that seemed to lie well under the highest had only one single point, which can miss its top.", "doubts": ["Some of these results are doubtful; see the notes after them."], "host": {"name": "hexagonal VN", "structure": "WC type", "space_group": "P-6m2 (187)", "r²SCAN lattice constants, Å": [2.731, 2.731, 2.638], "r²SCAN bulk modulus, under a uniform stretch with no relaxation, GPa": 360, "supercell": "128 sites, about 11 Å or more from their images", "formation energy, eV per atom": {"r²SCAN": -1.34, "r²SCAN+rVV10": -1.42, "PBEsol": -1.38, "RPBE": -0.97}, "r²SCAN mean Bader charges, e": {"V": 1.47, "N": -1.47}}, "traps": "In r²SCAN, the N vacancy binds this guest by 8.23 eV. In r²SCAN, the V vacancy binds this guest by 3.56 eV. With vacancies in equilibrium, r²SCAN has at most about 10^-32 of the guests as interstitials at 400 °C. So a measured diffusivity would be that much lower, unless the guest moves faster with vacancies, which wasn't calculated. Such traps lower the effective diffusivity, but not the steady permeation by interstitials.", "values": {"migration barrier along [0 0 1], eV": {"static": {"r²SCAN": 5.07, "r²SCAN+rVV10": 5.12, "PBEsol": 4.98, "RPBE": 4.61}, "with zero-point energies": {"r²SCAN": 5.07, "r²SCAN+rVV10": 5.12, "PBEsol": 4.98, "RPBE": 4.6}}, "migration barrier in all three dimensions, eV": {"static": {"r²SCAN": 5.26, "r²SCAN+rVV10": 5.23, "PBEsol": 5.03, "RPBE": 4.84}, "with zero-point energies": {"r²SCAN": 5.24, "r²SCAN+rVV10": 5.21, "PBEsol": 5.01, "RPBE": 4.82}}, "agreement": "r²SCAN, r²SCAN+rVV10, PBEsol and RPBE put the lowest static barrier from 4.61 to 5.12 eV, a spread of 10% of r²SCAN's value.", "diffusivity in the fastest direction": {"direction, in r²SCAN at 400 °C": "along [0 0 1]", "log₁₀ D, with D in m²/s": {"100 °C": {"r²SCAN": -76.2, "r²SCAN+rVV10": -76.6, "PBEsol": -74.2, "RPBE": -69.9}, "400 °C": {"r²SCAN": -45.4, "r²SCAN+rVV10": -45.4, "PBEsol": -44.0, "RPBE": -42.1}, "800 °C": {"r²SCAN": -31.0, "r²SCAN+rVV10": -30.9, "PBEsol": -30.0, "RPBE": -28.9}}, "activation energy at 400 °C, eV": {"r²SCAN": 5.15, "r²SCAN+rVV10": 5.2, "PBEsol": 5.03, "RPBE": 4.66}, "log₁₀ D₀ at 400 °C, with D₀ in m²/s": {"r²SCAN": -6.8, "r²SCAN+rVV10": -6.5, "PBEsol": -6.4, "RPBE": -7.1}}, "diffusivity in the slowest direction": {"direction, in r²SCAN at 400 °C": "within the (0 0 1) plane", "log₁₀ D, with D in m²/s": {"100 °C": {"r²SCAN": -77.6, "r²SCAN+rVV10": -77.2, "PBEsol": -74.5, "RPBE": -72.0}, "400 °C": {"r²SCAN": -46.0, "r²SCAN+rVV10": -45.7, "PBEsol": -44.2, "RPBE": -42.8}, "800 °C": {"r²SCAN": -31.3, "r²SCAN+rVV10": -31.1, "PBEsol": -30.2, "RPBE": -29.3}}, "activation energy at 400 °C, eV": {"r²SCAN": 5.26, "r²SCAN+rVV10": 5.23, "PBEsol": 5.03, "RPBE": 4.84}, "log₁₀ D₀ at 400 °C, with D₀ in m²/s": {"r²SCAN": -6.6, "r²SCAN+rVV10": -6.6, "PBEsol": -6.5, "RPBE": -6.6}}, "log₁₀ of the permeability in the fastest direction, in atoms m⁻¹ s⁻¹": {"under Cl₂": {"100 °C": {"r²SCAN": -168.6, "r²SCAN+rVV10": -168.6, "PBEsol": -162.3, "RPBE": -159.6}, "400 °C": {"r²SCAN": -85.8, "r²SCAN+rVV10": -85.6, "PBEsol": -82.0, "RPBE": -80.9}, "800 °C": {"r²SCAN": -47.2, "r²SCAN+rVV10": -47.0, "PBEsol": -44.7, "RPBE": -44.2}}, "under HCl and H₂": {"100 °C": {"r²SCAN": -181.9, "r²SCAN+rVV10": -181.8, "PBEsol": -175.1, "RPBE": -172.0}, "400 °C": {"r²SCAN": -93.4, "r²SCAN+rVV10": -93.1, "PBEsol": -89.3, "RPBE": -88.0}, "800 °C": {"r²SCAN": -52.1, "r²SCAN+rVV10": -51.8, "PBEsol": -49.4, "RPBE": -48.8}}}}, "the lowest form, in r²SCAN": {"form": "The guest is on a site of N, 0.03 Å from its centre. Site with no atom of its own within 0.7 Å: N (2.7 Å from the guest). An atom of N (2.8 Å from the guest) lies off the sites, or shares one. An atom of N (2.8 Å from the guest) lies off the sites, or shares one.", "guest's nearest atoms' distances, Å": {"V": [2.2, 2.2, 2.2, 2.2, 2.21, 2.21], "N": [2.68, 2.68, 2.71, 2.75, 2.77, 2.78, 2.78, 2.78, 2.78]}, "guest's Bader charge, e": -0.89, "guest's Bader volume, Å³": 12.4, "quanta of the guest's vibrations, meV": [55, 57, 57], "relaxation volume, Å³": 20.7, "strain energy of the fixed cell, eV": 0.44, "atoms around the guest (x y z from it, Å)": "V -0.04 -1.70 -1.38; V -0.04 -1.70 1.38; V -1.49 0.83 -1.38; V -1.49 0.83 1.38; V 1.35 0.88 -1.51; V 1.35 0.88 1.51; N -0.05 -0.01 2.68; N -0.05 -0.01 -2.68; N 1.35 2.35 0.00; N 1.34 -2.40 0.00; N -1.42 2.37 0.00; N -2.78 0.01 0.00; N -1.40 -2.40 0.00; N 2.71 -0.01 -0.63; N 2.71 -0.01 0.63; V -0.04 3.16 -1.32; V -0.04 3.16 1.32; V -2.77 -1.58 -1.32; V -2.77 -1.58 1.32; V 2.71 -1.68 -1.43; V 2.71 -1.68 1.43"}, "the highest saddle for travel along [0 0 1], in r²SCAN": {"on a hop in which": "an atom of N moves 1.33 Å", "form": "The guest is on a site of N, 0.52 Å from its centre. An atom of N (1.8 Å from the guest) lies off the sites, or shares one.", "guest's nearest atoms' distances, Å": {"N": [1.77, 2.28], "V": [2.03, 2.03, 2.03]}, "guest's Bader charge, e": -0.54, "guest's Bader volume, Å³": 11.5, "quanta of the guest's vibrations, meV": [59, 59, 69], "relaxation volume, Å³": 23.8, "strain energy of the fixed cell, eV": 0.58, "atoms around the guest (x y z from it, Å)": "N 0.00 0.00 -1.77; V 0.00 -1.80 0.93; V -1.56 0.90 0.93; V 1.56 0.90 0.93; N 0.00 0.00 2.28; V 0.00 -1.82 -1.96; V -1.57 0.91 -1.96; V 1.57 0.91 -1.96; N 2.76 0.02 -0.52; N -2.76 0.02 -0.52; N -1.40 2.38 -0.52; N 1.40 2.38 -0.52; N 1.37 -2.40 -0.52; N -1.37 -2.40 -0.52; V 2.75 -1.59 0.81; V -2.75 -1.59 0.81; V 0.00 3.17 0.81; N 0.00 0.00 -3.44"}, "the highest saddle for travel in all three dimensions, in r²SCAN": {"on a hop in which": "the guest moves 1.57 Å", "form": "The guest lies 1.34 Å from the nearest site, which is one of N.", "guest's nearest atoms' distances, Å": {"N": [1.83, 2.06, 2.18], "V": [1.98, 2.05, 2.19, 2.24]}, "guest's Bader charge, e": -0.48, "guest's Bader volume, Å³": 10.3, "quanta of the guest's vibrations across the path, meV": [55, 77], "relaxation volume, Å³": 20.0, "strain energy of the fixed cell, eV": 0.41, "atoms around the guest (x y z from it, Å)": "N 1.73 0.32 -0.51; V -0.48 1.62 1.04; V 1.41 -1.21 0.87; N -1.91 0.59 -0.52; N -0.23 -2.09 -0.58; V -1.71 -1.08 0.85; V -0.30 1.33 -1.79; V 1.22 -1.17 -1.82; N 1.20 0.54 2.21; V -1.62 -1.09 -1.80; N -1.66 0.55 2.23; N -0.21 -1.85 2.16; N -0.25 2.91 -0.45; V 2.59 1.31 0.89; N 2.61 -1.96 -0.48; N 1.15 0.50 -3.08; V 2.60 1.31 -1.81; V -3.05 1.35 0.88"}, "path": {"about": "These hops can be repeated without end, with any steps between forms that differ by under 0.35 Å, which are taken to have no barrier and aren't listed. Energies here are r²SCAN's with the quicker settings, which can be 0.1 eV or more off, over form A, which is the lowest. A form with no energy wasn't fully relaxed in DFT, and its shape may be a learned potential's.", "forms": {"A": {"energy, eV": 0.0, "form": "The guest is on a site of N, 0.03 Å from its centre. Site with no atom of its own within 0.7 Å: N (2.7 Å from the guest). An atom of N (2.8 Å from the guest) lies off the sites, or shares one. An atom of N (2.8 Å from the guest) lies off the sites, or shares one.", "guest's nearest atoms' distances, Å": {"V": [2.2, 2.2, 2.2, 2.2, 2.21, 2.21], "N": [2.68, 2.68, 2.71, 2.75, 2.77, 2.78, 2.78, 2.78, 2.78]}}, "B": {"energy, eV": null, "form": "The guest is on a site of N, 0.01 Å from its centre. Site with no atom of its own within 0.7 Å: N (2.7 Å from the guest). An atom of N (2.6 Å from the guest) lies off the sites, or shares one. An atom of N (3.2 Å from the guest) lies off the sites, or shares one.", "guest's nearest atoms' distances, Å": {"V": [2.18, 2.18, 2.18, 2.19, 2.2, 2.2], "N": [2.63, 2.66, 2.67, 2.74, 2.74, 2.77, 2.78, 2.81]}}, "C": {"energy, eV": null, "form": "The guest is on a site of N, 0.05 Å from its centre. Site with no atom of its own within 0.7 Å: N (2.8 Å from the guest). An atom of N (2.5 Å from the guest) lies off the sites, or shares one. An atom of N (3.0 Å from the guest) lies off the sites, or shares one.", "guest's nearest atoms' distances, Å": {"V": [2.16, 2.16, 2.2, 2.2, 2.22, 2.23], "N": [2.49, 2.66, 2.66, 2.71, 2.72, 2.74]}}, "D": {"energy, eV": null, "form": "The guest is on a site of N, 0.12 Å from its centre. An atom of N (2.2 Å from the guest) lies off the sites, or shares one.", "guest's nearest atoms' distances, Å": {"V": [2.1, 2.18, 2.18, 2.18, 2.32, 2.32], "N": [2.18, 2.59, 2.68, 2.68]}}, "E": {"energy, eV": null, "form": "The guest is on a site of N, 0.07 Å from its centre. Site with no atom of its own within 0.7 Å: N (2.6 Å from the guest). An atom of N (2.6 Å from the guest) lies off the sites, or shares one. An atom of N (2.6 Å from the guest) lies off the sites, or shares one.", "guest's nearest atoms' distances, Å": {"V": [2.2, 2.2, 2.22, 2.23, 2.23, 2.23], "N": [2.63, 2.63, 2.71, 2.74, 2.74, 2.79, 2.79, 2.79, 2.8]}}, "F": {"energy, eV": null, "form": "The guest is on a site of N, 0.14 Å from its centre. Site with no atom of its own within 0.7 Å: N (2.8 Å from the guest). An atom of N (2.2 Å from the guest) lies off the sites, or shares one. An atom of N (3.4 Å from the guest) lies off the sites, or shares one.", "guest's nearest atoms' distances, Å": {"V": [2.13, 2.14, 2.14, 2.25, 2.25, 2.25], "N": [2.16, 2.51]}}, "G": {"energy, eV": null, "form": "The guest lies 0.81 Å from the nearest site, which is one of N. Site with no atom of its own within 0.7 Å: N (0.8 Å from the guest). An atom of N (1.5 Å from the guest) lies off the sites, or shares one.", "guest's nearest atoms' distances, Å": {"N": [1.51]}}}, "hops": [{"from": "A", "to": "B", "top, eV": null, "note": "No saddle was shown to join these forms. The path is a learned potential's or a straight one, which DFT checked only by single points."}, {"from": "B", "to": "C", "top, eV": null, "note": "No saddle was shown to join these forms. The path is a learned potential's or a straight one, which DFT checked only by single points."}, {"from": "C", "to": "D", "top, eV": null, "note": "No saddle was shown to join these forms. The path is a learned potential's or a straight one, which DFT checked only by single points."}, {"from": "D", "to": "E", "top, eV": null, "note": "No saddle was shown to join these forms. The path is a learned potential's or a straight one, which DFT checked only by single points."}, {"from": "E", "to": "F", "top, eV": null, "note": "No saddle was shown to join these forms. The path is a learned potential's or a straight one, which DFT checked only by single points."}, {"from": "F", "to": "G", "in which": "an atom of N moves 1.33 Å", "top, eV": 4.98}, {"from": "G", "to": "G", "top, eV": null, "note": "No saddle was shown to join these forms. The path is a learned potential's or a straight one, which DFT checked only by single points."}, {"from": "G", "to": "F", "in which": "an atom of N moves 1.33 Å", "top, eV": 4.98}, {"from": "F", "to": "E", "top, eV": null, "note": "No saddle was shown to join these forms. The path is a learned potential's or a straight one, which DFT checked only by single points."}, {"from": "E", "to": "D", "top, eV": null, "note": "No saddle was shown to join these forms. The path is a learned potential's or a straight one, which DFT checked only by single points."}, {"from": "D", "to": "C", "top, eV": null, "note": "No saddle was shown to join these forms. The path is a learned potential's or a straight one, which DFT checked only by single points."}, {"from": "C", "to": "B", "top, eV": null, "note": "No saddle was shown to join these forms. The path is a learned potential's or a straight one, which DFT checked only by single points."}, {"from": "B", "to": "A", "top, eV": null, "note": "No saddle was shown to join these forms. The path is a learned potential's or a straight one, which DFT checked only by single points."}]}, "notes_on_the_results": {"doubts": ["In the lowest interstitial at least one of the host's atoms has left its own site, which may take a high barrier. The values assume that such an atom stays near, though it may go off altogether and leave the guest with a vacancy. By the quicker settings, the guest in the undisturbed crystal lies about 4.6 eV higher, and would have a higher solution energy, a stronger binding to vacancies and perhaps a lower barrier, by up to that much.", "The fixed cell holds 0.44 eV of strain with the lowest interstitial, and in a larger one its energy would probably be lower by half of that or more.", "The fixed cell holds 0.58 eV of strain with the highest saddle, and in a larger one its energy would probably be lower by half of that or more.", "The fixed cell holds 0.41 eV of strain with the highest saddle of a further direction, and in a larger one its energy would probably be lower by half of that or more.", "At a limiting saddle it's mostly the host's atoms that move, so its prefactor assumes a quantum of 20 meV for them.", "So high a barrier has many rival paths, and may be too high."]}, "run_times": ["a perfect crystal, relaxed in r²SCAN in VASP, 3 runs (1 to 2 atoms): 64 to 182 s each on 32 vCPUs (AMD EPYC, Intel Xeon).", "a perfect crystal, relaxed in PBEsol in VASP, 2 runs (1 to 2 atoms): 40 to 72 s each on 32 vCPUs (AMD EPYC).", "a perfect crystal, relaxed in RPBE in VASP, 2 runs (1 to 2 atoms): 37 to 84 s each on 32 vCPUs (AMD EPYC, Intel Xeon).", "a perfect crystal, relaxed in r²SCAN+rVV10 in VASP, 2 runs (1 to 2 atoms): 110 to 111 s each on 32 vCPUs (AMD EPYC).", "a reference gas, relaxed in r²SCAN in VASP, with its vibrations, 4 runs (2 atoms): 197 to 351 s each on 16 vCPUs (AMD EPYC).", "a reference gas, relaxed in PBEsol in VASP, with its vibrations, 4 runs (2 atoms): 118 to 195 s each on 16 vCPUs (AMD EPYC).", "a reference gas, relaxed in RPBE in VASP, with its vibrations, 4 runs (2 atoms): 90 to 185 s each on 16 vCPUs (AMD EPYC).", "a reference gas, relaxed in r²SCAN+rVV10 in VASP, with its vibrations, 4 runs (2 atoms): 550 to 1,448 s each on 16 vCPUs (AMD EPYC).", "single points in r²SCAN and r²SCAN+rVV10 in VASP, with Bader charges by critic2, and r²SCAN's levels on the fine mesh, 6 runs (128 to 129 atoms): 1,849 to 9,542 s each on 32 vCPUs (AMD EPYC, Intel Xeon).", "a PBEsol single point in VASP, on the coarse mesh, 6 runs (128 to 129 atoms): 637 to 1,324 s each on 16 vCPUs (AMD EPYC, Intel Xeon).", "a RPBE single point in VASP, on the coarse mesh, 6 runs (128 to 129 atoms): 768 to 1,417 s each on 16 vCPUs (AMD EPYC, Intel Xeon).", "a search for forms and paths with the learned potential PET-OMat-S 1.0, which only proposes structures (129 atoms): 1,314 s on 8 vCPUs (Intel Xeon).", "a search for forms and paths with the learned potential PET-MAD-S 1.6, which only proposes structures (129 atoms): 5,106 s on 8 vCPUs (Intel Xeon).", "the choice of the next runs, with any further paths from the learned potential PET-OMat-S 1.0, 9 runs: 3 to 31 s each on 4 vCPUs (AMD EPYC, Intel Xeon).", "a r²SCAN single point in VASP, to screen a proposed structure, 57 runs (129 atoms): 522 to 1,228 s each on 16 vCPUs (AMD EPYC, Intel Xeon).", "a r²SCAN relaxation in VASP, with the guest's force constants (129 atoms): 2,264 s on 32 vCPUs (AMD EPYC).", "a r²SCAN search for a saddle in VASP, with the guest's force constants and a descent to its ends, 5 runs (129 atoms): 2,655 to 12,287 s each on 32 vCPUs (AMD EPYC, Intel Xeon).", "a r²SCAN search for a saddle in VASP, from an elastic band, with the guest's force constants and a descent to its ends, 2 runs (129 atoms): 8,116 to 15,203 s each on 32 vCPUs (Intel Xeon).", "PBEsol single points in VASP, with and without spin, 2 runs (129 atoms): 1,689 to 2,235 s each on 16 vCPUs (AMD EPYC, Intel Xeon)."]}